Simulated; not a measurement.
{"material": "P6₃/mmc ZrNi₃(0001) on Fm-3m Mg₂Sn(111)", "family": "metals on semiconductors and insulators", "design": {"substrate": "Mg2Sn", "film": "ZrNi3", "fit": 1}, "method": "One abrupt interface between two stoichiometric slabs in vacuum, at 0 K, with the film strained to the substrate. Indices are on the axes of each space group's standard setting. Each crystal was relaxed beforehand in r²SCAN+rVV10 in VASP. The learned potential PET-MAD ranked its faces and endings, and with D3 chose the arrangement, and but for magnetic metals and some other magnets set the film's thinning and inner displacements and each slab's far face, which DFT holds as they are. r²SCAN+rVV10 in our DFT code (PAW, 480 eV, dipole correction) relaxed up to 6 Å on each side of the interface, and the same atoms of each slab alone, for up to three pairs of endings. The values are those of the pair with the highest work of separation less the cost of its two cuts, which is the potential's less what the bare slabs gain in DFT. Band edges are those of the unstrained bulk crystals in HSE06, plus any spin–orbit shift from r²SCAN in VASP, lined up by the atoms' potentials in each slab's middle, and followed to the interface along any field there.", "check_against_measurements": {"summary": "The barriers were compared with published measurements on 249 pairs, whatever face was measured and with a pair's two barriers related by its measured gap, and were 0.45 eV off for electrons and 0.53 for holes (root mean square), with the largest misses on wide gaps. Their differences between two substrates under one metal beat predicting none, though for electrons only narrowly without the gaps of over 5 eV, but those between two metals on one substrate didn't: they were 0.44 eV off against 0.38, though 70% of those measured at 0.2 eV or more had the right sign. The works were compared with those of 62 pairs, mostly from liquid drops on ceramics or glass and then raised by 28% (the median by which the solid metals' calculated surface energies exceed their liquids' measured surface tensions), and were 0.76 J/m² too high on average, most of all on nitrides, SiC and diamond, and their differences were worse than predicting none (1.04 against 0.54 J/m²). The dipole is unchecked. Where two metals' barriers were calculated to differ by 0.65 eV or more, the measured difference was typically a third of that, so a ranking of metals is the calculation's, and may not hold in real contacts. The 25 electron barriers that were calculated at 0.6 eV or less, with 1.5 eV or more for holes, were 0.5 eV too low on average. About a fifth of the library was added after this comparison: most of its magnets, ordered alloys and semimetals, every crystal of over 24 atoms, and those with Pr, Nd or a noble gas. Eleven electron barriers with those metals, seven of them Cr's, were then 0.77 eV off, or 0.43 without Cr on BN, which was 2.2 eV too low. Three more were stopped unfinished.", "properties": {"electron barrier": {"bar": "missed, with an error in a change of substrate of 0.63 eV, against a bar of 0.40 and 1.31 for predicting no change", "least_change_taken_as_resolved": "0.65 eV"}, "hole barrier": {"bar": "missed, with an error in a change of substrate of 0.80 eV, against a bar of 0.40 and 1.71 for predicting no change", "least_change_taken_as_resolved": "0.8 eV"}}, "failed": {"a barrier's change between two metals on one substrate": "an error of 0.44 eV, against a bar of 0.40 and 0.38 for predicting no change", "work of separation": "an error in a change of 1.04 J/m², against a bar of 0.45 and 0.54 for predicting no change"}}, "known_limit": "Against measurements of liquid metals on crystals with a gap, this method's works of separation did worse than predicting no change. They are those of ideal, clean faces, and can be many times the measured ones, above all on diamond, SiC and nitrides. Our DFT code often warns that a k-mesh, which is shifted off Γ, lacks the crystal's symmetry. For 107 bulk crystals with that warning, the HSE06 gaps were within 0.1 eV of VASP's. Its effect on the slabs is untested.", "warnings": ["Nothing tests how far the two crystals would react in time, or whether this interface could be grown. Other faces, endings or oxygen contents can give very different values."], "caution": "Some of these results are doubtful; see the notes after them.", "substrate": {"formula": "Mg2Sn", "space_group": "Fm-3m", "lattice_lengths_A": [6.737, 6.737, 6.737], "face": "(111)", "cells_in_the_ending": 1, "outer_planes_before_relaxing": "Mg, Sn at 1.0 Å, Mg at 1.9 Å", "on_the_relaxed_bare_face": "each element's outermost atom lies at a depth of 0.0 Å for Mg and 0.6 Å for Sn", "hse06_gap_eV": 0.04, "r2scan_rvv10_gap_without_spin_orbit_coupling_eV": 0.2, "spin_orbit_coupling_included": true, "bare_ionisation_energy_eV": 3.21, "bare_electron_affinity_eV": 3.17}, "film": {"formula": "ZrNi3", "space_group": "P6_3/mmc", "lattice_lengths_A": [5.248, 5.248, 4.263], "face": "(0001)", "cells_in_the_ending": 1, "outer_planes_before_relaxing": "ZrNi₃, ZrNi₃ at 2.1 Å", "on_the_relaxed_bare_face": "each element's outermost atom lies at a depth of 0.0 Å for Ni and 0.0 Å for Zr", "note": "The lattice lengths are the unstrained crystal's, and the bare levels the strained film's.", "bare_work_function_eV": 4.63}, "fit": "3 cells of ZrNi₃(0001) on 4 of Mg₂Sn(111), with [01-10] along [10-1], in 78.6 Å² and 144 atoms; the film is strained by +4.8% and +4.8% in the plane and −4.2% along its normal", "values": {"electron_barrier_eV": -0.12, "hole_barrier_eV": 0.16, "work_of_separation_J_per_m2": 1.99, "shortest_distance_across_A": 2.51, "interface_dipole_eV": 1.57}, "standard_errors": {"electron_barrier_eV": 0.2, "hole_barrier_eV": 0.2, "interface_dipole_eV": 0.2}, "definitions": {"electron_barrier_eV": "The substrate's conduction edge less the Fermi level.", "hole_barrier_eV": "The Fermi level less the substrate's valence edge.", "work_of_separation_J_per_m2": "The energy to part the interface into two relaxed slabs, with the film still strained.", "shortest_distance_across_A": "The shortest distance between an atom of the substrate and one of the film.", "interface_dipole_eV": "How far joining raises the film's levels against the substrate's, from where a common vacuum level puts them.", "standard_errors": "Rough allowances for tied endings, a field in a slab, charge in r²SCAN's bands or a semimetal's gap on the k-mesh. They aren't statistical, and leave out the method's own error."}, "search": ["the learned potential PET-MAD, with D3's dispersion, relaxed 32 placings, and has a work of separation of 2.29 J/m² for this one", "Mg₂Sn ends, before relaxing and in one cell of its face, in Mg, Sn at 1.0 Å, Mg at 1.9 Å", "ZrNi₃ ends, before relaxing and in one cell of its face, in ZrNi₃, ZrNi₃ at 2.1 Å"], "other_endings": [], "bonding": "shortest distance across 2.51 Å (Ni–Mg, the film's atom first); contacts within 1.17 times their covalent radii and 0.7 Å of both atoms' shortest: Ni–Mg 11.4 per nm² at 2.51–2.65 Å, Ni–Sn 11.4 per nm² at 2.69–3.04 Å, Zr–Mg 3.8 per nm² at 2.95–2.96 Å, Zr–Sn 3.8 per nm² at 3.06–3.07 Å", "structure": {"cell_A": [[9.528, 0.0, 0.0], [-4.764, 8.252, 0.0], [0.0, 0.0, 46.08]], "symbols": "Mg Sn Mg Mg Sn Mg Mg Sn Mg Mg Sn Mg Mg Sn Mg Mg Sn Mg Mg Sn Mg Mg Sn Mg Mg Sn Mg Mg Sn Mg Mg Sn Mg Mg Sn Mg Mg Sn Mg Mg Sn Mg Mg Sn Mg Mg Sn Mg Mg Sn Mg Mg Sn Mg Mg Sn Mg Mg Sn Mg Mg Sn Mg Mg Sn Mg Mg Sn Mg Mg Sn Mg Zr Ni Ni Ni Zr Ni Ni Ni Zr Ni Ni Ni Zr Ni Ni Ni Zr Ni Ni Ni Zr Ni Ni Ni Zr Ni Ni Ni Zr Ni Ni Ni Zr Ni Ni Ni Zr Ni Ni Ni Zr Ni Ni Ni Zr Ni Ni Ni Zr Ni Ni Ni Zr Ni Ni Ni Zr Ni Ni Ni Zr Ni Ni Ni Zr Ni Ni Ni Zr Ni Ni Ni", "substrate_atoms": 72, "positions_from_the_learned_potential_A": [[-4.76, 8.25, 6.66], [2.38, 1.37, 7.31], [0.0, 2.75, 8.4], [2.39, 1.37, 10.29], [0.0, 2.75, 11.29], [0.0, 0.0, 12.26], [0.0, 2.75, 14.21], [0.0, 0.0, 15.18], [2.38, 1.38, 16.15], [0.0, 0.0, 18.1], [2.38, 1.38, 19.07], [0.0, 2.75, 20.04], [2.38, 1.38, 21.99], [-0.0, 2.75, 22.96], [9.53, 0.0, 24.05], [-0.02, 2.82, 25.83], [4.75, 8.24, 27.12], [2.35, 1.47, 27.13], [-2.38, 4.13, 6.66], [-0.0, 5.5, 7.31], [-2.38, 6.87, 8.4], [0.0, 5.5, 10.29], [-2.38, 6.88, 11.29], [-2.38, 4.13, 12.26], [-2.38, 6.88, 14.21], [-2.38, 4.13, 15.18], [0.0, 5.5, 16.15], [-2.38, 4.13, 18.1], [0.0, 5.5, 19.07], [-2.38, 6.88, 20.04], [0.0, 5.5, 21.99], [-2.38, 6.88, 22.96], [7.14, 4.13, 23.89], [-2.31, 6.84, 25.83], [-2.34, 4.11, 26.82], [-0.01, 5.49, 27.87], [0.0, 8.25, 6.66], [7.15, 1.37, 7.31], [4.77, 2.75, 8.4], [7.15, 1.37, 10.29], [4.76, 2.75, 11.29], [4.76, -0.0, 12.26], [4.76, 2.75, 14.21], [4.76, -0.0, 15.18], [7.15, 1.38, 16.15], [4.76, -0.0, 18.1], [7.15, 1.38, 19.07], [4.76, 2.75, 20.04], [7.15, 1.38, 21.99], [4.76, 2.75, 22.96], [4.77, 0.0, 23.9], [4.76, 2.74, 25.83], [-0.03, 8.21, 26.83], [7.05, 1.28, 27.15], [2.38, 4.13, 6.66], [4.76, 5.5, 7.31], [2.38, 6.87, 8.4], [4.77, 5.5, 10.29], [2.38, 6.88, 11.29], [2.38, 4.13, 12.26], [2.38, 6.88, 14.21], [2.38, 4.13, 15.18], [4.76, 5.5, 16.15], [2.38, 4.13, 18.1], [4.76, 5.5, 19.07], [2.38, 6.88, 20.04], [4.76, 5.5, 21.99], [2.38, 6.88, 22.96], [2.38, 4.12, 23.89], [2.32, 6.82, 25.83], [2.37, 4.15, 26.83], [4.88, 5.46, 27.15], [4.75, 2.75, 39.33], [4.74, 5.49, 39.42], [2.37, 4.13, 39.42], [2.37, 6.86, 39.42], [3.16, 5.49, 37.39], [3.0, 2.74, 37.44], [5.63, 4.26, 37.44], [5.63, 1.23, 37.44], [4.75, 2.74, 35.4], [4.91, 5.5, 35.38], [2.28, 3.98, 35.38], [2.29, 7.01, 35.38], [3.16, 5.5, 33.36], [2.99, 2.75, 33.37], [5.64, 4.26, 33.37], [5.62, 1.22, 33.37], [4.74, 2.74, 31.4], [4.89, 5.47, 31.3], [2.32, 3.98, 31.32], [2.26, 7.09, 31.3], [3.03, 5.55, 29.46], [3.26, 2.68, 29.24], [5.44, 4.06, 29.25], [5.55, 1.48, 29.24], [-0.01, 5.5, 39.33], [-0.02, 8.24, 39.42], [-2.39, 6.88, 39.42], [2.37, 1.36, 39.42], [-1.6, 8.25, 37.39], [-1.77, 5.49, 37.44], [0.86, 7.01, 37.44], [0.86, 3.98, 37.44], [-0.02, 5.5, 35.4], [0.15, 8.25, 35.38], [-2.48, 6.73, 35.38], [2.29, 1.51, 35.38], [-1.61, 8.24, 33.35], [-1.69, 5.48, 33.32], [0.82, 6.94, 33.32], [0.83, 4.06, 33.32], [-0.01, 5.5, 31.15], [4.91, 0.02, 31.32], [-2.53, 6.66, 31.3], [2.32, 1.51, 31.29], [-1.58, 8.11, 29.47], [-2.13, 5.44, 29.22], [1.0, 7.35, 29.23], [1.09, 3.69, 29.23], [4.75, 8.25, 39.33], [-0.02, 2.74, 39.42], [7.13, 1.38, 39.42], [7.14, 4.11, 39.42], [7.93, 2.74, 37.39], [3.0, 8.25, 37.44], [0.86, 1.51, 37.44], [5.63, 6.73, 37.44], [4.75, 8.25, 35.4], [0.15, 2.74, 35.38], [7.05, 1.23, 35.38], [7.05, 4.26, 35.38], [7.94, 2.74, 33.36], [2.97, 8.25, 33.36], [0.88, 1.54, 33.36], [5.64, 6.7, 33.36], [4.75, 8.25, 31.44], [0.23, 2.74, 31.3], [7.03, 1.26, 31.29], [7.03, 4.24, 31.32], [-1.5, 2.83, 29.47], [7.98, 0.13, 29.29], [0.87, 1.25, 29.28], [5.4, 6.85, 29.29]], "relaxed_positions_A": [[-4.76, 8.25, 6.66], [2.38, 1.37, 7.31], [0.0, 2.75, 8.4], [2.39, 1.37, 10.29], [0.0, 2.75, 11.29], [0.0, 0.0, 12.26], [0.0, 2.75, 14.21], [0.0, 0.0, 15.18], [2.38, 1.38, 16.15], [0.0, 0.0, 18.1], [2.38, 1.38, 19.07], [0.0, 2.75, 20.04], [2.38, 1.38, 21.99], [0.0, 2.75, 22.96], [9.53, -0.0, 24.04], [-0.01, 2.84, 25.86], [4.76, 8.24, 27.13], [2.35, 1.5, 27.19], [-2.38, 4.13, 6.66], [-0.0, 5.5, 7.31], [-2.38, 6.87, 8.4], [0.0, 5.5, 10.29], [-2.38, 6.88, 11.29], [-2.38, 4.13, 12.26], [-2.38, 6.88, 14.21], [-2.38, 4.13, 15.18], [0.0, 5.5, 16.15], [-2.38, 4.13, 18.1], [0.0, 5.5, 19.07], [-2.38, 6.88, 20.04], [0.0, 5.5, 21.99], [-2.38, 6.88, 22.96], [7.14, 4.13, 23.92], [-2.29, 6.82, 25.86], [-2.34, 4.1, 26.86], [-0.01, 5.5, 27.85], [0.0, 8.25, 6.66], [7.15, 1.37, 7.31], [4.77, 2.75, 8.4], [7.15, 1.37, 10.29], [4.76, 2.75, 11.29], [4.76, 0.0, 12.26], [4.76, 2.75, 14.21], [4.76, 0.0, 15.18], [7.15, 1.38, 16.15], [4.76, 0.0, 18.1], [7.15, 1.38, 19.07], [4.76, 2.75, 20.04], [7.15, 1.38, 21.99], [4.76, 2.75, 22.96], [4.77, -0.0, 23.92], [4.76, 2.75, 25.86], [-0.05, 8.22, 26.87], [7.04, 1.29, 27.19], [2.38, 4.13, 6.66], [4.76, 5.5, 7.31], [2.38, 6.87, 8.4], [4.77, 5.5, 10.29], [2.38, 6.88, 11.29], [2.38, 4.13, 12.26], [2.38, 6.88, 14.21], [2.38, 4.13, 15.18], [4.76, 5.5, 16.15], [2.38, 4.13, 18.1], [4.76, 5.5, 19.07], [2.38, 6.88, 20.04], [4.76, 5.5, 21.99], [2.38, 6.88, 22.96], [2.38, 4.11, 23.92], [2.3, 6.81, 25.87], [2.37, 4.17, 26.87], [4.88, 5.45, 27.2], [4.75, 2.74, 39.44], [4.74, 5.49, 39.53], [2.37, 4.13, 39.53], [2.37, 6.86, 39.52], [3.17, 5.49, 37.5], [3.0, 2.74, 37.55], [5.63, 4.26, 37.55], [5.63, 1.22, 37.55], [4.75, 2.74, 35.51], [4.92, 5.49, 35.49], [2.29, 3.97, 35.49], [2.29, 7.01, 35.49], [3.17, 5.5, 33.46], [2.99, 2.76, 33.45], [5.64, 4.25, 33.45], [5.61, 1.21, 33.45], [4.75, 2.74, 31.47], [4.9, 5.47, 31.37], [2.32, 4.01, 31.41], [2.27, 7.06, 31.37], [3.05, 5.54, 29.52], [3.25, 2.7, 29.34], [5.45, 4.07, 29.35], [5.55, 1.47, 29.34], [-0.01, 5.49, 39.44], [-0.02, 8.24, 39.53], [-2.39, 6.88, 39.53], [2.37, 1.36, 39.52], [-1.6, 8.24, 37.5], [-1.77, 5.49, 37.55], [0.86, 7.01, 37.55], [0.86, 3.97, 37.55], [-0.01, 5.49, 35.51], [0.15, 8.24, 35.49], [-2.48, 6.72, 35.49], [2.29, 1.51, 35.49], [-1.61, 8.24, 33.45], [-1.67, 5.49, 33.41], [0.81, 6.93, 33.41], [0.82, 4.06, 33.41], [-0.01, 5.49, 31.22], [4.87, 0.01, 31.4], [-2.51, 6.67, 31.37], [2.31, 1.51, 31.37], [-1.58, 8.13, 29.52], [-2.1, 5.45, 29.26], [1.0, 7.32, 29.27], [1.06, 3.72, 29.27], [4.75, 8.24, 39.44], [-0.02, 2.74, 39.53], [7.14, 1.38, 39.53], [7.14, 4.11, 39.52], [7.93, 2.74, 37.5], [3.0, 8.24, 37.55], [0.86, 1.51, 37.55], [5.63, 6.73, 37.55], [4.75, 8.24, 35.51], [0.15, 2.74, 35.49], [7.05, 1.22, 35.49], [7.05, 4.26, 35.49], [7.93, 2.73, 33.45], [2.97, 8.23, 33.44], [0.87, 1.54, 33.44], [5.65, 6.71, 33.44], [4.75, 8.24, 31.49], [0.21, 2.74, 31.37], [7.04, 1.25, 31.37], [7.06, 4.21, 31.4], [-1.51, 2.82, 29.52], [8.0, 0.1, 29.35], [0.84, 1.26, 29.35], [5.43, 6.88, 29.35]], "largest_force_eV_per_A": 0.071}, "notes_on_the_results": {"warnings": ["r²SCAN all but closes Mg₂Sn's gap, so its edges are less sure.", "The Fermi level has reached r²SCAN's own conduction band, whose carriers hold it back, so the barriers are less sure. The edges are read just behind the relaxed atoms.", "A negative barrier's size isn't reliable, since the edges were corrected after the charge had settled, and the k-mesh misses the band's extremum. It means that there is little or no barrier, and that the other is about the gap."]}, "run_times": ["structure search with the learned potential PET-MAD and D3 (144 atoms): 188 s on 16 vCPUs (AMD EPYC).", "r²SCAN+rVV10 potentials and edges of a bulk crystal in our DFT code (3 atoms): 4 s on 16 vCPUs (AMD EPYC).", "HSE06 band edges of a bulk crystal in our DFT code (3 atoms): 6 s on 16 vCPUs (AMD EPYC).", "r²SCAN+rVV10 relaxation of a slab in our DFT code, 3 runs (72 to 144 atoms): 45 to 392 s each on 16 vCPUs (AMD EPYC, Intel Xeon).", "r²SCAN+rVV10 single point of a slab in our DFT code, 3 runs (72 to 144 atoms): 37 to 430 s each on 16 vCPUs (AMD EPYC, Intel Xeon)."]}